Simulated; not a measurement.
{"material": "R-3m KTbS₂(0001) on Fm-3m CaF₂(111)", "family": "junctions of semiconductors and insulators", "design": {"substrate": "CaF2", "film": "KTbS2", "fit": 1}, "method": "One abrupt interface between two stoichiometric slabs in vacuum, at 0 K, with the film strained to the substrate. Indices are on the axes of each space group's standard setting. Each crystal was relaxed beforehand in r²SCAN+rVV10 in VASP. The learned potential PET-MAD ranked its faces and endings, and with D3 chose the arrangement, and but for magnetic metals and some other magnets set the film's thinning and inner displacements and each slab's far face, which DFT holds as they are. r²SCAN+rVV10 in our DFT code (PAW, 480 eV, dipole correction) relaxed up to 6 Å on each side of the interface, and the same atoms of each slab alone, for up to three pairs of endings. The values are those of the pair with the highest work of separation less the cost of its two cuts, which is the potential's less what the bare slabs gain in DFT. Band edges are those of the unstrained bulk crystals in HSE06, plus any spin–orbit shift from r²SCAN in VASP, lined up by the atoms' potentials in each slab's middle, and followed to the interface along any field there.", "check_against_measurements": {"summary": "The valence offsets were compared with published measurements on 103 pairs, whatever face was measured, and the conduction offsets on 40, many of them derived from measured gaps. They were 0.91 and 0.93 eV off (root mean square). Half of the valence offsets were within 0.38 eV, but 19 missed by over 1 eV, and the worst by 3.9 eV. Sorted afterwards, those with a face that is said to be made neutral by a partly filled plane, or with a warning of a field, did no better than predicting no change, and those with a gap of over 6 eV were about 1.2 eV off. The work and the dipole are unchecked. About a fifth of the library was added after this comparison: most of its magnets, ordered alloys and semimetals, every crystal of over 24 atoms, and those with Pr, Nd or a noble gas.", "properties": {"valence offset": {"bar": "missed, with a mean error in a change of 0.92 eV, against a bar of 0.35 and 1.76 for predicting no change", "least_change_taken_as_resolved": "0.95 eV"}, "conduction offset": {"bar": "missed, with a mean error in a change of 0.70 eV, against a bar of 0.35 and 1.42 for predicting no change", "least_change_taken_as_resolved": "0.95 eV"}}}, "known_limit": "Where our DFT code holds a lanthanide's 4f shell in the core, it uses pslibrary's PAW files with an added f projector. That projector was set by agreement with VASP, so a repeat in VASP isn't wholly independent. Our DFT code often warns that a k-mesh, which is shifted off Γ, lacks the crystal's symmetry. For 107 bulk crystals with that warning, the HSE06 gaps were within 0.1 eV of VASP's. Its effect on the slabs is untested.", "warnings": ["The 4f electrons of Tb are held in the core, as for a trivalent atom, by pslibrary's PAW files with an added f projector that was set by agreement with VASP.", "Nothing tests how far the two crystals would react in time, or whether this interface could be grown. Other faces, endings or oxygen contents can give very different values."], "caution": "Some of these results are doubtful; see the notes after them.", "substrate": {"formula": "CaF2", "space_group": "Fm-3m", "lattice_lengths_A": [5.427, 5.427, 5.427], "face": "(111)", "cells_in_the_ending": 1, "outer_planes_before_relaxing": "F, Ca at 0.8 Å, F at 1.6 Å", "on_the_relaxed_bare_face": "each element's outermost atom lies at a depth of 0.0 Å for F and 0.8 Å for Ca", "hse06_gap_eV": 9.49, "r2scan_rvv10_gap_without_spin_orbit_coupling_eV": 7.94, "spin_orbit_coupling_included": false, "bare_ionisation_energy_eV": 9.66, "bare_electron_affinity_eV": 0.16}, "film": {"formula": "KTbS2", "space_group": "R-3m", "lattice_lengths_A": [4.038, 4.038, 21.829], "face": "(0001)", "cells_in_the_ending": 2, "outer_planes_before_relaxing": "K, S₂ at 2.1 Å", "on_the_relaxed_bare_face": "each element's outermost atom lies at a depth of 0.0 Å for K, 1.9 Å for S and 3.4 Å for Tb", "note": "The lattice lengths are the unstrained crystal's, and the bare levels the strained film's.", "hse06_gap_eV": 3.14, "r2scan_rvv10_gap_without_spin_orbit_coupling_eV": 2.6, "spin_orbit_coupling_included": true, "bare_ionisation_energy_eV": 1.85, "bare_electron_affinity_eV": -1.29}, "fit": "2 cells of KTbS₂(0001) on 2 of CaF₂(111), with [11-20] along [10-1], in 25.5 Å² and 60 atoms; the film is strained by −5.0% and −5.0% in the plane and +3.4% along its normal", "values": {"valence_offset_eV": 7.34, "conduction_offset_eV": 0.99, "work_of_separation_J_per_m2": 0.24, "shortest_distance_across_A": 2.87, "interface_dipole_eV": -0.46, "alignment": "staggered (type II), with the lower conduction edge in CaF₂ and the higher valence edge in KTbS₂"}, "standard_errors": {}, "definitions": {"valence_offset_eV": "The film's valence edge less the substrate's.", "conduction_offset_eV": "The film's conduction edge less the substrate's.", "work_of_separation_J_per_m2": "The energy to part the interface into two relaxed slabs, with the film still strained.", "shortest_distance_across_A": "The shortest distance between an atom of the substrate and one of the film.", "interface_dipole_eV": "How far joining raises the film's levels against the substrate's, from where a common vacuum level puts them."}, "search": ["the learned potential PET-MAD, with D3's dispersion, relaxed 32 placings, and has a work of separation of 0.62 J/m² for this one", "CaF₂ ends, before relaxing and in one cell of its face, in F, Ca at 0.8 Å, F at 1.6 Å", "KTbS₂(0001) is made neutral by a partly filled outer plane, and ends, before relaxing and in 2 cells of its face, in K, S₂ at 2.1 Å", "the potential has no spin, and was given Y in place of Tb"], "other_endings": [], "bonding": "shortest distance across 2.87 Å (K–F, the film's atom first); contacts within 1.17 times their covalent radii and 0.7 Å of both atoms' shortest: K–F 11.8 per nm² at 2.87–2.96 Å, K–Ca 3.9 per nm² at 3.57 Å", "structure": {"cell_A": [[3.837, 0.0, 0.0], [0.0, 6.647, 0.0], [0.0, 0.0, 56.0]], "symbols": "F Ca F F Ca F F Ca F F Ca F F Ca F F Ca F F Ca F F Ca F F Ca F F Ca F F Ca F F Ca F K S S Tb Tb S S K K S S Tb Tb S S K K S S Tb Tb S S K", "substrate_atoms": 36, "positions_from_the_learned_potential_A": [[0.0, 0.0, 7.42], [1.92, 1.11, 8.23], [0.0, 2.22, 9.02], [1.92, 1.11, 10.56], [3.83, 2.21, 11.35], [0.0, 6.64, 12.14], [0.0, 2.22, 13.71], [0.0, 0.0, 14.49], [1.92, 1.11, 15.27], [0.0, 0.0, 16.84], [1.92, 1.11, 17.62], [0.0, 2.22, 18.41], [1.92, 1.11, 20.02], [0.0, 2.2, 20.72], [3.84, 6.63, 21.62], [0.01, 2.18, 23.13], [3.84, 6.62, 23.95], [1.93, 1.23, 24.86], [1.92, 3.33, 7.42], [0.0, 4.43, 8.23], [1.92, 5.54, 9.02], [0.0, 4.43, 10.56], [1.92, 5.54, 11.35], [1.92, 3.32, 12.14], [1.92, 5.54, 13.71], [1.92, 3.32, 14.49], [0.0, 4.43, 15.27], [1.92, 3.32, 16.84], [0.0, 4.43, 17.62], [1.92, 5.54, 18.41], [0.0, 4.43, 20.02], [1.92, 5.55, 20.72], [1.92, 3.34, 21.55], [1.92, 5.58, 23.19], [1.92, 3.35, 23.78], [0.0, 4.34, 24.73], [0.03, 2.32, 48.58], [0.03, 4.53, 46.67], [1.94, 1.18, 46.68], [0.02, 0.08, 45.12], [1.94, 3.43, 45.12], [0.03, 2.3, 43.56], [1.94, 5.64, 43.55], [1.94, 1.2, 41.39], [0.03, 4.52, 41.39], [1.94, 3.41, 39.2], [0.03, 0.09, 39.2], [1.94, 5.63, 37.63], [0.03, 2.3, 37.63], [1.94, 1.2, 36.06], [0.03, 4.52, 36.06], [0.03, 0.09, 33.87], [1.94, 3.41, 33.87], [0.03, 2.31, 31.75], [1.95, 5.63, 31.76], [0.03, 4.54, 30.17], [1.95, 1.18, 30.15], [0.03, 0.07, 28.61], [1.95, 3.43, 28.66], [0.04, 2.36, 26.67]], "relaxed_positions_A": [[0.0, 0.0, 7.42], [1.92, 1.11, 8.23], [0.0, 2.22, 9.02], [1.92, 1.11, 10.56], [3.83, 2.21, 11.35], [0.0, 6.64, 12.14], [0.0, 2.22, 13.71], [0.0, 0.0, 14.49], [1.92, 1.11, 15.27], [0.0, 0.0, 16.84], [1.92, 1.11, 17.62], [0.0, 2.22, 18.41], [1.92, 1.11, 19.97], [0.0, 2.2, 20.75], [3.84, 6.63, 21.56], [0.0, 2.17, 23.07], [3.84, 6.62, 23.96], [1.92, 1.21, 24.72], [1.92, 3.33, 7.42], [0.0, 4.43, 8.23], [1.92, 5.54, 9.02], [0.0, 4.43, 10.56], [1.92, 5.54, 11.35], [1.92, 3.32, 12.14], [1.92, 5.54, 13.71], [1.92, 3.32, 14.49], [0.0, 4.43, 15.27], [1.92, 3.32, 16.84], [0.0, 4.43, 17.62], [1.92, 5.54, 18.41], [0.0, 4.43, 19.97], [1.92, 5.55, 20.76], [1.92, 3.34, 21.52], [1.92, 5.58, 23.12], [1.92, 3.34, 23.79], [0.0, 4.35, 24.59], [0.02, 2.34, 48.52], [0.02, 4.55, 46.61], [1.94, 1.2, 46.63], [0.02, 0.09, 45.07], [1.94, 3.45, 45.06], [0.02, 2.31, 43.5], [1.94, 5.65, 43.5], [1.94, 1.21, 41.33], [0.02, 4.54, 41.33], [1.94, 3.43, 39.14], [0.02, 0.11, 39.14], [1.94, 5.64, 37.57], [0.02, 2.32, 37.57], [1.94, 1.21, 36.0], [0.02, 4.54, 36.0], [0.02, 0.11, 33.81], [1.94, 3.43, 33.81], [0.02, 2.32, 31.61], [1.94, 5.65, 31.64], [0.02, 4.56, 30.07], [1.94, 1.2, 30.03], [0.02, 0.08, 28.45], [1.94, 3.46, 28.5], [0.02, 2.35, 26.65]], "largest_force_eV_per_A": 0.038}, "notes_on_the_results": {"warnings": ["In the slab of KTbS₂, the elements' potentials have shifted from the bulk's by amounts that differ by 0.51 eV, and their mean places its edges.", "Alone, the slab of KTbS₂ has states deep in its gap, as a face that isn't fully reconstructed does. Its bare levels, the dipole and the work may therefore be far from a real surface's, and so may the line-up where the crystals hardly bond."]}, "run_times": ["structure search with the learned potential PET-MAD and D3 (60 atoms): 137 s on 16 vCPUs (AMD EPYC).", "r²SCAN+rVV10 potentials and edges of a bulk crystal in our DFT code, 2 runs (3 to 4 atoms): 4 to 9 s each on 16 vCPUs (AMD EPYC, Intel Xeon).", "HSE06 band edges of a bulk crystal in our DFT code (3 atoms): 5 s on 16 vCPUs (Intel Xeon).", "HSE06 band edges of a bulk crystal in our DFT code (4 atoms): 38 s on 16 vCPUs (Intel Xeon).", "r²SCAN+rVV10 relaxation of a slab in our DFT code, 3 runs (24 to 60 atoms): 43 to 311 s each on 16 vCPUs (AMD EPYC).", "r²SCAN+rVV10 single point of a slab in our DFT code, 3 runs (24 to 60 atoms): 19 to 68 s each on 16 vCPUs (AMD EPYC, Intel Xeon)."]}